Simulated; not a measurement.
{"material": "amorphous As₅₆Te₄₄", "family": "chalcogenide glasses", "design": {"Ge": 0, "As": 56, "Sb": 0, "Si": 0, "Ga": 0, "chalcogens": {"Te": 100}}, "nominal_atomic_percent": {"As": 56, "Te": 44.0}, "method": "One small cell of this glass, which a learned potential quenched from the melt. r²SCAN-D3 in the DFT code relaxed the atoms without spin, in a cell whose volume the potential had set, and HSE06 was run on the result. A gap lies between a cell's highest filled and lowest empty levels at Γ. The gap without tail states leaves about four orbitals per hundred atoms out of each band. The formation energy is from the elements' crystals, with no correction. The quench is many orders of magnitude faster than any real melt's, and the glass has no hydrogen or pores, so a deposited film may be denser or lighter. This composition may crystallise or unmix when it is really melted. In tests r²SCAN-D3 lowered the potential's resting cells by 20 to 75 meV/atom, so the potential's structures are approximate.", "check_against_measurements": "None of these values has been checked against measurements.", "atoms_in_the_cell": {"As": 46, "Te": 36}, "shows_crystalline_order": false, "formation_energy_ev_per_atom": 0.112, "r2scan_gap_ev": 0.551, "r2scan_gap_without_tail_states_ev": 1.092, "hse06_gap_ev": 0.831, "hse06_gap_without_tail_states_ev": 1.443, "relaxation": {"converged": true, "steps": 18, "energy_change_ev": -2.694, "largest_force_left_ev_per_angstrom": 0.034}, "structure_from_the_learned_potential": {"cubic_cell_side_angstrom": 13.638, "positions_angstrom": {"As": [[2.479, 9.43, 1.015], [2.251, 7.652, 4.645], [9.303, 7.799, 5.537], [1.254, 4.6, 3.106], [8.78, 12.75, 2.734], [2.253, 1.703, 1.137], [13.252, 12.433, 8.985], [8.692, 3.169, 10.594], [11.841, 12.092, 6.965], [7.346, 1.387, 9.448], [10.385, 6.621, 3.652], [4.521, 2.461, 0.435], [9.771, 3.327, 7.146], [8.631, 10.27, 7.613], [6.68, 4.706, 7.395], [11.021, 11.274, 0.512], [9.442, 2.871, 2.938], [1.929, 11.83, 6.053], [10.391, 11.518, 4.211], [6.143, 10.658, 10.511], [10.975, 4.367, 0.058], [11.751, 3.47, 2.252], [3.78, 10.186, 11.16], [8.624, 1.718, 12.633], [7.008, 4.703, 4.901], [9.475, 4.483, 4.833], [4.648, 10.005, 13.499], [6.805, 11.218, 2.703], [8.949, 10.206, 13.185], [13.193, 4.297, 4.928], [4.187, 7.712, 11.41], [10.955, 8.302, 10.097], [0.092, 2.997, 9.587], [1.317, 0.051, 7.656], [0.346, 9.983, 9.02], [11.276, 5.181, 7.823], [8.564, 10.139, 5.134], [9.523, 12.554, 7.839], [5.438, 2.173, 10.862], [2.493, 13.052, 0.167], [3.67, 2.547, 9.177], [2.999, 5.272, 4.763], [11.938, 4.604, 10.155], [12.575, 6.696, 4.813], [7.788, 13.391, 11.26], [0.525, 6.979, 2.939]], "Te": [[5.799, 1.988, 2.7], [1.656, 11.622, 2.186], [5.59, 12.358, 0.597], [11.595, 1.4, 9.625], [13.205, 6.902, 10.384], [11.188, 1.18, 12.619], [1.412, 4.674, 6.777], [1.079, 2.566, 12.078], [1.968, 5.184, 12.568], [12.199, 9.466, 7.124], [3.173, 6.358, 9.334], [8.552, 4.54, 1.124], [9.695, 7.696, 12.457], [9.337, 6.614, 8.826], [3.291, 1.155, 3.717], [11.726, 1.641, 6.544], [6.104, 10.969, 7.891], [6.516, 4.556, 11.111], [9.849, 11.981, 10.42], [12.943, 10.348, 12.582], [0.377, 12.918, 12.181], [5.077, 6.857, 7.348], [3.265, 13.576, 9.399], [0.2, 0.709, 4.385], [4.044, 8.495, 2.945], [7.82, 9.038, 1.634], [3.929, 4.976, 0.876], [7.917, 0.139, 4.956], [2.633, 9.946, 7.745], [11.574, 9.792, 2.608], [11.884, 6.853, 0.43], [5.082, 2.631, 6.957], [12.419, 0.921, 1.945], [6.859, 7.302, 4.624], [6.714, 8.099, 10.725], [4.35, 12.648, 5.453]]}}, "structure_relaxed_by_dft": {"cubic_cell_side_angstrom": 13.638, "positions_angstrom": {"As": [[2.638, 9.332, 1.167], [2.368, 7.203, 4.574], [9.269, 7.778, 5.248], [1.032, 4.397, 2.962], [8.542, 12.753, 2.597], [2.244, 1.546, 1.161], [13.226, 12.366, 8.937], [8.604, 3.464, 11.18], [11.737, 12.343, 6.898], [7.548, 1.924, 9.476], [10.662, 7.381, 3.216], [4.382, 2.552, 0.335], [9.746, 3.25, 7.222], [8.665, 10.314, 7.614], [6.484, 4.707, 7.428], [11.406, 10.97, 0.761], [9.449, 2.724, 3.05], [1.845, 12.193, 5.955], [9.94, 11.706, 4.356], [6.219, 10.499, 10.534], [11.095, 3.7, 0.053], [11.779, 3.206, 2.404], [3.831, 10.097, 11.164], [8.125, 1.654, 12.855], [7.105, 4.357, 5.02], [9.586, 4.333, 4.968], [4.726, 9.703, 13.469], [6.681, 11.111, 2.536], [9.401, 10.022, 13.311], [13.025, 4.424, 4.873], [4.125, 7.59, 11.063], [10.897, 8.405, 9.959], [13.618, 3.175, 10.09], [1.275, 0.134, 7.838], [0.353, 10.025, 8.644], [11.263, 5.152, 7.82], [8.252, 10.066, 5.165], [9.415, 12.669, 7.811], [5.476, 2.203, 10.834], [2.483, 13.011, 13.546], [3.659, 2.519, 9.198], [3.045, 4.775, 4.42], [11.831, 4.86, 10.231], [12.734, 6.915, 4.618], [7.51, 13.619, 11.016], [0.71, 6.862, 2.746]], "Te": [[5.977, 1.725, 2.221], [1.925, 11.675, 2.056], [5.587, 12.115, 0.355], [11.559, 1.494, 10.049], [13.147, 7.099, 9.946], [10.632, 1.041, 13.162], [1.507, 4.338, 6.498], [0.516, 3.033, 12.726], [2.373, 5.227, 12.309], [11.872, 9.626, 7.117], [3.095, 6.598, 8.84], [8.776, 4.464, 1.155], [10.074, 7.524, 12.579], [9.312, 6.655, 8.789], [3.384, 1.365, 3.673], [11.949, 1.822, 7.191], [6.037, 10.79, 7.917], [6.25, 4.624, 11.544], [9.683, 12.222, 10.394], [13.236, 10.165, 12.712], [0.147, 12.941, 12.241], [5.035, 6.863, 6.85], [3.25, 13.588, 9.522], [0.545, 1.22, 4.569], [4.01, 8.883, 3.363], [7.937, 9.013, 1.56], [3.708, 5.027, 1.056], [8.027, 0.042, 4.993], [2.601, 10.101, 7.375], [11.831, 9.748, 3.063], [12.473, 7.136, 0.156], [5.021, 2.595, 6.934], [12.432, 0.648, 2.498], [7.005, 6.855, 4.216], [6.69, 7.836, 10.648], [4.302, 12.848, 5.398]]}}, "run_times": ["a learned potential's quench at 0.5 K/ps in LAMMPS, 4 melts to a run, 4 runs (400 atoms): 4,538 to 5,617 s each on 4 vCPUs (AMD EPYC, Intel Xeon).", "a learned potential's quench of 6 small cells in LAMMPS (79 atoms): 221 s on 4 vCPUs (AMD EPYC).", "r²SCAN-D3 relaxation, 6 runs (79 to 82 atoms): 166 to 471 s each on 16 vCPUs (AMD EPYC, Intel Xeon).", "r²SCAN-D3 single point, 6 runs (79 to 82 atoms): 13 to 16 s each on 16 vCPUs (Intel Xeon).", "HSE06 single point, 6 runs (79 to 82 atoms): 32 to 112 s each on 16 vCPUs (Intel Xeon)."]}